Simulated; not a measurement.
{"reaction": "AlF3 + SiH2Cl2 → AlHF2 + SiHCl2F", "what": "Exchange of ligands in the gas: F on Al changes places with H on the Si of SiH2Cl2.", "about": "One reaction of two uncharged molecules in the gas. The first is a precursor for atomic layer or chemical vapour deposition, a fragment of one or the product of its earlier exchanges, and the other a co-reactant, etchant, by-product or radical that it may meet. Such reactions run where doses overlap, and are only analogues of those on a surface. The reaction was listed by rule, so the same pair may react faster in another way, and its molecules may never have been made. Each is taken as a monomer, though some, such as BH3 and many of Al's, dimerise. Formulas show which atoms are joined, and no multiple bonds.", "method": {"program": "PySCF 2.15.1, in Gaussian basis sets with density fitting. Elements beyond Kr have scalar-relativistic core potentials, and lighter ones no relativity.", "search": "The learned potential OrbMol-v2 searched each molecule's shapes, conformers and spins. It sought the path from random guesses with the bonds half made, and by drawing the free molecules together, and followed each saddle down on both sides. Isomers of one complex are taken to interconvert freely.", "structures": "The lowest few forms of each molecule and the lowest path's saddles were relaxed in ωB97X-D3(BJ), in def2-TZVP with def2-SVP on C and H. So were that path's intermediates, and the reactants' complex and the deepest one where the potential binds them by over 34 kJ/mol, in one whole spin. That functional also gave the harmonic vibrations (by finite differences), the dipoles, the Mayer bond orders and the Hirshfeld charges, whose free atoms are spherical, spin-restricted Hartree–Fock ones.", "energies": "Single points on those structures in def2-TZVPD, with no counterpoise correction. ωB97M-V is the main method, and each molecule has the spin that is lowest in it. Open shells are unrestricted, and so is a singlet saddle, pair's complex or molecule with a partly filled d shell, where ωB97X-D3(BJ) finds that lower. Those states were tested for stability only in that functional, from which the others start. The d⁰ molecules of Cr, Ru and Os were tested too, unless a doubt says otherwise, but are taken as open shells only where all four functionals prefer that by 8 kJ/mol or more, since exact exchange favours it. Other singlet molecules are restricted and untested. r²SCAN has no exact exchange, and usually puts barriers too low. Spin–orbit coupling is left out, but for the levels of free O, OH and halogen atoms, which are from separate first-order PBE0 runs in our DFT code.", "CCSD(T)": "On restricted Hartree–Fock orbitals with a frozen core, in def2-TZVPP, plus MP2's change on going to def2-QZVPP. It isn't extrapolated to a complete basis. Transition metals' outer s and p shells, and the d shells of Ga to Br and In to I, are correlated in these valence bases with no counterpoise correction, which overbinds their saddles and complexes (by up to 26 kJ/mol, or 39%, in a few tests in MP2).", "thermal_terms": "Ideal gases at 1 bar, of rigid rotors with unscaled harmonic vibrations, each in one conformer. The entropy of modes under about 100 cm⁻¹ is damped by Grimme's formula. All the methods share these terms.", "rates": "Transition-state theory from the free reactants over each saddle, with Eckart's tunnelling. That is in series with their meeting, as hard spheres 5 Å across, and with the products' parting, by detailed balance with such a meeting (or for a single product, with its falling apart at kT/h). They're forward rates, in the limit of high pressure, with any complex in a steady state. An error of 10 kJ/mol changes one eightfold at 300 °C. The shared entropies' error can be tenfold too, and isn't in the spread."}, "known_errors": ["Against measurements on small molecules, ωB97M-V missed three of our five marks. Its reaction enthalpies are off by 7 kJ/mol on average (8%) in 27 cases with no transition metal, which passed, and by 20 (24%) in 14 with one, which missed. Its 16 rates of abstraction are off threefold on average, which passed. Its 12 other rates are off twentyfold, and their changes between like cases by 106%, which missed. The worst are its only two of transition metals: Ti(NMe2)4 with NH3 is ten million times too slow, for no known reason, and Fe(CO)4 with H2, which changes spin, 20,000 times too fast. Its 20 activation energies are off by 7 kJ/mol (42%), which missed. In that order CCSD(T), which lacks that Ti case, is off by 6%, 16%, elevenfold, eightfold and 21%. Four more cases have no calculated rate. Nearly all the rates are of silanes and germanes, and none is of Mo, W, Ru, Rh or Ir, nor of an exchange between centres, a silylation, an addition to an oxo or a transfer of O.", "In 47 random cases with a rate, most of them small, a separate search from other random starts gave one over ten times higher in 1 (2%), by 300,000 times, and over ten times lower in 2.", "DFT refines only the potential's lowest saddle for a stage, unless that fails. "], "molecules": {"AlF3": {"spin": "singlet", "reacting_bonds": ["Al–F 1.64 Å, order 1.15"], "charges_e": ["Al +0.86"], "dipole_D": 0.0, "symmetry_number": 6}, "SiH2Cl2": {"spin": "singlet", "reacting_bonds": ["Si–H 1.47 Å, order 0.94"], "charges_e": ["Si +0.35"], "dipole_D": 1.23, "symmetry_number": 2}, "AlHF2": {"spin": "singlet", "reacting_bonds": ["Al–H 1.56 Å, order 0.97"], "charges_e": ["Al +0.72"], "dipole_D": 1.37, "symmetry_number": 2}, "SiHCl2F": {"spin": "singlet", "reacting_bonds": ["Si–F 1.59 Å, order 1.15"], "charges_e": ["Si +0.43"], "dipole_D": 1.05, "symmetry_number": 1}}, "reaction_enthalpy_at_298_K_kJ_mol": {"ωB97M-V": 17.6, "PW6B95-D3(BJ)": 20.5, "PBE0-D3(BJ)": 21.8, "r²SCAN-D4": 21.5, "CCSD(T)": 24.2, "range": "6.6 kJ/mol, 31% of their mean size", "signs": "agree"}, "of_which_zero_point_kJ_mol": -3.1, "reaction_entropy_at_298_K_J_mol_K": 11.6, "ωB97M-V_reaction_free_energy_at_1_bar_kJ_mol": {"100 °C": 13.3, "200 °C": 12.1, "300 °C": 10.8, "400 °C": 9.5}, "paths": [{"whole_spin": "singlet", "tries": 192, "path": "The lowest found. A lower one may exist.", "stages": [{"saddle_between": "the reactants' complex and the products' complex, by descents in DFT", "imaginary_mode_cm-1": "82i", "enthalpy_over_the_free_reactants_at_298_K_kJ_mol": {"ωB97M-V": 28.8, "PW6B95-D3(BJ)": 23.4, "PBE0-D3(BJ)": 23.3, "r²SCAN-D4": 19.8, "CCSD(T)": 36.2, "range": "16.4 kJ/mol, 62% of their mean size", "signs": "agree"}, "of_which_zero_point_kJ_mol": 5.9, "entropy_at_298_K_J_mol_K": -161.2, "parting": ["Al–F 1.78 Å, order 0.65", "Si–H 1.68 Å, order 0.49"], "forming": ["Al–H 1.67 Å, order 0.48", "Si–F 1.87 Å, order 0.54"], "other_bonds_between_the_two": ["Al–Si 2.71 Å, order 0.19"], "charge_on_the_first_reactants_atoms_e": -0.05, "structure_Å": "Al 0.00 0.00 0.00; F -0.39 1.26 0.98; F 0.52 -1.42 0.94; F 0.87 0.18 -1.38; Cl -0.67 -3.36 -1.24; Si -0.98 -2.47 0.56; H -1.32 -1.01 -0.21; H -0.44 -3.39 1.57; Cl -2.93 -2.35 1.19"}], "lowest_complexes_found": [{"what": "the reactants' complex", "enthalpy_over_the_free_reactants_at_298_K_kJ_mol": {"ωB97M-V": -59.1, "PW6B95-D3(BJ)": -60.4, "PBE0-D3(BJ)": -58.6, "r²SCAN-D4": -61.3, "range": "2.7 kJ/mol, 5% of their mean size", "signs": "agree"}, "entropy_at_298_K_J_mol_K": -145.2, "parting": ["Al–F 1.67 Å, order 0.97", "Si–H 1.46 Å, order 0.95"], "forming": ["Al–H 3.54 Å, order 0.00", "Si–F 2.66 Å, order 0.08"], "other_bonds_between_the_two": ["Al–Cl 2.38 Å, order 0.49"], "charge_on_the_first_reactants_atoms_e": -0.26}]}], "rates": {"°C": [100, 200, 300, 400], "log10_rate_constant_cm3_per_molecule_and_s": {"ωB97M-V": [-18.9, -18.0, -17.3, -16.9], "PW6B95-D3(BJ)": [-18.2, -17.4, -16.8, -16.4], "PBE0-D3(BJ)": [-18.2, -17.4, -16.8, -16.4], "r²SCAN-D4": [-17.7, -17.0, -16.5, -16.2], "CCSD(T)": [-20.0, -18.8, -18.0, -17.4], "range": [2.3, 1.8, 1.5, 1.2]}, "ωB97M-V_log10_chance_per_collision": [-9.5, -8.5, -7.9, -7.5], "ωB97M-V_limited_at_300_°C_by": "a saddle", "ωB97M-V_tunnelling_factor_at_the_highest_saddle": [1.0, 1.0, 1.0, 1.0]}, "run_times": ["search over shapes, conformers and spins, with the learned potential OrbMol-v2, 4 runs (4 to 5 atoms): 12 to 16 s each on 4 vCPUs (AMD EPYC, Intel Xeon).", "ωB97X-D3(BJ) relaxations and vibrations, and single points in four functionals, in PySCF, 4 runs (4 to 5 atoms): 39 to 121 s each on 4 vCPUs (AMD EPYC, Intel Xeon).", "search for a reaction's path, with the learned potential OrbMol-v2, 2 runs (9 atoms): 182 to 375 s each on 16 vCPUs (AMD EPYC).", "ωB97X-D3(BJ) saddle search and vibrations, and single points in four functionals, in PySCF (9 atoms): 923 s on 8 vCPUs (Intel Xeon).", "ωB97X-D3(BJ) relaxation of a complex, its vibrations, and single points in four functionals, in PySCF (9 atoms): 343 s on 8 vCPUs (Intel Xeon).", "CCSD(T) in a triple-zeta basis, and MP2 in that and a quadruple-zeta one, in PySCF (9 atoms): 1,479 s on 16 vCPUs (AMD EPYC).", "CCSD(T) in a triple-zeta basis, and MP2 in that and a quadruple-zeta one, in PySCF, 4 runs (4 to 5 atoms): 38 to 154 s each on 4 vCPUs (AMD EPYC)."]}